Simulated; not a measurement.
{"material": "P4₂/mnm TiO₂(100) on Pm-3m Mg₃NF₃(100)", "family": "junctions of semiconductors and insulators", "design": {"substrate": "Mg3NF3", "film": "TiO2", "fit": 1}, "method": "One abrupt interface between two stoichiometric slabs in vacuum, at 0 K, with the film strained to the substrate. Indices are on the axes of each space group's standard setting. Each crystal was relaxed beforehand in r²SCAN+rVV10 in VASP. The learned potential PET-MAD ranked its faces and endings, and with D3 chose the arrangement, and but for magnetic metals and some other magnets set the film's thinning and inner displacements and each slab's far face, which DFT holds as they are. r²SCAN+rVV10 in our DFT code (PAW, 480 eV, dipole correction) relaxed up to 6 Å on each side of the interface, and the same atoms of each slab alone, for up to three pairs of endings. The values are those of the pair with the highest work of separation less the cost of its two cuts, which is the potential's less what the bare slabs gain in DFT. Band edges are those of the unstrained bulk crystals in HSE06, plus any spin–orbit shift from r²SCAN in VASP, lined up by the atoms' potentials in each slab's middle, and followed to the interface along any field there.", "check_against_measurements": {"summary": "The valence offsets were compared with published measurements on 103 pairs, whatever face was measured, and the conduction offsets on 40, many of them derived from measured gaps. They were 0.91 and 0.93 eV off (root mean square). Half of the valence offsets were within 0.38 eV, but 19 missed by over 1 eV, and the worst by 3.9 eV. Sorted afterwards, those with a face that is said to be made neutral by a partly filled plane, or with a warning of a field, did no better than predicting no change, and those with a gap of over 6 eV were about 1.2 eV off. The work and the dipole are unchecked. About a fifth of the library was added after this comparison: most of its magnets, ordered alloys and semimetals, every crystal of over 24 atoms, and those with Pr, Nd or a noble gas.", "properties": {"valence offset": {"bar": "missed, with a mean error in a change of 0.92 eV, against a bar of 0.35 and 1.76 for predicting no change", "least_change_taken_as_resolved": "0.95 eV"}, "conduction offset": {"bar": "missed, with a mean error in a change of 0.70 eV, against a bar of 0.35 and 1.42 for predicting no change", "least_change_taken_as_resolved": "0.95 eV"}}}, "warnings": ["Nothing tests how far the two crystals would react in time, or whether this interface could be grown. Other faces, endings or oxygen contents can give very different values."], "substrate": {"formula": "Mg3NF3", "space_group": "Pm-3m", "lattice_lengths_A": [4.181, 4.181, 4.181], "face": "(100)", "cells_in_the_ending": 1, "outer_planes_before_relaxing": "Mg₂NF, MgF₂ at 2.1 Å", "on_the_relaxed_bare_face": "each element's outermost atom lies at a depth of 0.0 Å for F, 0.2 Å for Mg and 0.2 Å for N", "hse06_gap_eV": 5.48, "r2scan_rvv10_gap_without_spin_orbit_coupling_eV": 4.52, "spin_orbit_coupling_included": false, "bare_ionisation_energy_eV": 6.04, "bare_electron_affinity_eV": 0.55}, "film": {"formula": "TiO2", "space_group": "P4_2/mnm", "lattice_lengths_A": [4.587, 4.587, 2.957], "face": "(100)", "cells_in_the_ending": 1, "outer_planes_before_relaxing": "O, Ti at 0.9 Å, O at 1.8 Å, O at 2.3 Å", "on_the_relaxed_bare_face": "each element's outermost atom lies at a depth of 0.0 Å for O and 1.0 Å for Ti", "note": "The lattice lengths are the unstrained crystal's, and the bare levels the strained film's.", "hse06_gap_eV": 3.37, "r2scan_rvv10_gap_without_spin_orbit_coupling_eV": 2.21, "spin_orbit_coupling_included": false, "bare_ionisation_energy_eV": 8.32, "bare_electron_affinity_eV": 4.95}, "fit": "4 cells of TiO₂(100) on 3 of Mg₃NF₃(100), with [001] along [011], in 52.4 Å² and 201 atoms; the film is strained by +0.0% and −3.3% in the plane and +2.2% along its normal", "values": {"valence_offset_eV": -0.45, "conduction_offset_eV": -2.56, "work_of_separation_J_per_m2": 1.04, "shortest_distance_across_A": 1.92, "interface_dipole_eV": 1.84, "alignment": "staggered (type II), with the lower conduction edge in TiO₂ and the higher valence edge in Mg₃NF₃"}, "standard_errors": {}, "definitions": {"valence_offset_eV": "The film's valence edge less the substrate's.", "conduction_offset_eV": "The film's conduction edge less the substrate's.", "work_of_separation_J_per_m2": "The energy to part the interface into two relaxed slabs, with the film still strained.", "shortest_distance_across_A": "The shortest distance between an atom of the substrate and one of the film.", "interface_dipole_eV": "How far joining raises the film's levels against the substrate's, from where a common vacuum level puts them."}, "search": ["the learned potential PET-MAD, with D3's dispersion, relaxed 32 placings of 2 pairs of endings, and has a work of separation of 1.23 J/m² for this one", "Mg₃NF₃ ends, before relaxing and in one cell of its face, in Mg₂NF, MgF₂ at 2.1 Å", "TiO₂ ends, before relaxing and in one cell of its face, in O, Ti at 0.9 Å, O at 1.8 Å, O at 2.3 Å"], "other_endings": ["in the same DFT with Mg₃NF₃ ending in MgF₂, Mg₂NF at 2.1 Å, which ranks 0.15 J/m² behind: valence offset −0.55 eV, conduction offset −2.66 eV, dipole +2.45 eV and work of separation 0.90 J/m², with a bare ionisation energy of 5.32 eV for Mg₃NF₃ and Ti–F nearest across (its joined cell's furthest atom, of F, moved 1.54 Å; less sure, for a rearranged joined cell and the start of a reaction or of mixing)"], "bonding": "shortest distance across 1.92 Å (Ti–N, the film's atom first); contacts within 1.17 times their covalent radii and 0.7 Å of both atoms' shortest: Ti–N 1.9 per nm² at 1.92 Å, O–Mg 7.6 per nm² at 1.99–2.07 Å", "structure": {"cell_A": [[4.181, 4.181, 0.0], [-8.362, 4.181, 0.0], [0.0, 0.0, 53.76]], "symbols": "Mg F F Mg Mg N F Mg F F Mg Mg N F Mg F F Mg Mg N F Mg F F Mg Mg N F Mg F F Mg Mg N F Mg F F Mg Mg N F Mg F F Mg Mg N F Mg F F Mg Mg N F Mg F F Mg Mg N F Mg F F Mg Mg N F Mg F F Mg Mg N F Mg F F Mg Mg N F Mg F F Mg Mg N F Mg F F Mg Mg N F Mg F F Mg Mg N F O Ti O O Ti O O Ti O O Ti O O Ti O O Ti O O Ti O O Ti O O Ti O O Ti O O Ti O O Ti O O Ti O O Ti O O Ti O O Ti O O Ti O O Ti O O Ti O O Ti O O Ti O O Ti O O Ti O O Ti O O Ti O O Ti O O Ti O O Ti O O Ti O O Ti O O Ti O O Ti O", "substrate_atoms": 105, "positions_from_the_learned_potential_A": [[-2.09, 6.27, 7.38], [-2.1, 4.18, 7.31], [-4.19, 6.27, 7.31], [-4.18, 6.27, 9.4], [-2.1, 4.18, 9.4], [-2.09, 6.27, 9.43], [-4.18, 4.18, 9.44], [-2.09, 6.27, 11.52], [-2.09, 4.18, 11.52], [-4.18, 6.27, 11.52], [-4.18, 6.27, 13.62], [-2.09, 4.18, 13.62], [-2.09, 6.27, 13.62], [-4.18, 4.18, 13.62], [-2.09, 6.27, 15.71], [-2.09, 4.18, 15.71], [-4.18, 6.27, 15.71], [-4.18, 6.27, 17.8], [-2.09, 4.18, 17.8], [-2.09, 6.27, 17.8], [-4.18, 4.18, 17.8], [-2.09, 6.27, 19.89], [-2.09, 4.18, 19.89], [-4.18, 6.27, 19.89], [-4.18, 6.27, 22.01], [-2.09, 4.19, 22.0], [-2.1, 6.28, 21.98], [-4.18, 4.18, 22.0], [-2.11, 6.3, 24.08], [-2.11, 4.29, 24.08], [-4.1, 6.28, 24.2], [-4.28, 6.28, 26.45], [-2.04, 4.09, 26.18], [-1.96, 6.15, 26.69], [-4.15, 4.16, 26.25], [2.09, 2.09, 7.38], [-6.28, 4.18, 7.31], [-0.0, 2.09, 7.31], [-0.0, 2.09, 9.4], [-6.28, 4.18, 9.4], [2.09, 2.09, 9.43], [4.18, 4.18, 9.44], [2.09, 2.09, 11.52], [-6.28, 4.18, 11.52], [-0.0, 2.09, 11.52], [-0.0, 2.09, 13.62], [-6.27, 4.18, 13.62], [2.09, 2.09, 13.62], [0.0, 0.0, 13.62], [2.09, 2.09, 15.71], [-6.27, 4.18, 15.71], [-0.0, 2.09, 15.71], [-0.0, 2.09, 17.8], [-6.27, 4.18, 17.8], [2.09, 2.09, 17.8], [0.0, 0.0, 17.8], [2.09, 2.09, 19.89], [-6.27, 4.18, 19.89], [-0.0, 2.09, 19.89], [0.01, 2.09, 21.99], [-6.27, 4.18, 22.01], [-6.25, 6.25, 21.99], [-8.36, 4.18, 21.96], [-6.27, 6.27, 24.13], [-6.28, 4.11, 24.2], [0.03, 2.06, 24.0], [-0.03, 2.13, 26.24], [-6.27, 4.29, 26.45], [2.05, 2.14, 26.16], [-4.15, 8.34, 26.45], [-2.09, 2.09, 7.38], [2.08, 4.18, 7.31], [-0.0, 6.27, 7.31], [-0.0, 6.27, 9.4], [2.09, 4.18, 9.4], [-2.09, 2.09, 9.43], [-0.0, 4.18, 9.44], [-2.09, 2.09, 11.52], [2.09, 4.18, 11.52], [-0.0, 6.27, 11.52], [-4.18, 2.09, 13.62], [2.09, 4.18, 13.62], [-2.09, 2.09, 13.62], [-0.0, 4.18, 13.62], [-2.09, 2.09, 15.71], [2.09, 4.18, 15.71], [-4.18, 2.09, 15.71], [-4.18, 2.09, 17.8], [2.09, 4.18, 17.8], [-2.09, 2.09, 17.8], [-0.0, 4.18, 17.8], [-2.09, 2.09, 19.89], [2.09, 4.18, 19.89], [-4.18, 2.09, 19.89], [-4.19, 2.09, 22.01], [2.09, 4.17, 21.99], [-2.1, 2.1, 21.97], [0.0, 4.18, 21.98], [-2.04, 2.05, 24.02], [2.13, 4.16, 24.0], [-0.1, 6.3, 24.09], [-4.08, 2.05, 26.18], [2.05, 4.22, 26.24], [-2.09, 2.09, 25.98], [-0.03, 4.22, 25.96], [2.02, 2.17, 46.45], [-7.01, 4.93, 45.5], [-5.12, 5.13, 44.73], [0.56, 1.54, 44.06], [0.86, 3.32, 43.22], [-6.0, 3.92, 42.34], [1.85, 2.35, 41.75], [-6.96, 4.87, 40.86], [-5.28, 5.29, 39.96], [0.47, 1.63, 39.41], [0.88, 3.3, 38.51], [-6.01, 3.93, 37.61], [1.82, 2.36, 37.07], [-6.96, 4.87, 36.17], [-5.28, 5.29, 35.27], [0.47, 1.63, 34.72], [0.88, 3.3, 33.82], [-6.0, 3.92, 32.99], [1.83, 2.38, 32.39], [-6.96, 4.65, 31.44], [-5.15, 5.15, 30.81], [0.64, 1.46, 30.0], [0.94, 3.24, 29.27], [-5.98, 4.03, 28.39], [-3.21, 3.22, 46.45], [0.3, 5.97, 45.5], [-1.98, 2.0, 44.73], [-4.66, 2.59, 44.06], [-4.37, 4.37, 43.22], [1.32, 4.97, 42.34], [-3.38, 3.39, 41.75], [0.36, 5.91, 40.86], [-2.14, 2.16, 39.96], [-4.76, 2.68, 39.41], [-4.34, 4.35, 38.51], [1.3, 4.97, 37.61], [-3.4, 3.41, 37.07], [0.36, 5.91, 36.17], [-2.14, 2.16, 35.27], [-4.76, 2.68, 34.72], [-4.34, 4.35, 33.82], [1.29, 5.01, 32.89], [-3.42, 3.44, 32.2], [0.33, 5.93, 31.41], [-2.05, 2.06, 30.56], [-4.58, 2.48, 29.74], [-4.4, 4.42, 29.38], [1.62, 4.64, 28.2], [-0.08, 0.08, 46.45], [-4.92, 7.02, 45.5], [-3.02, 7.22, 44.73], [2.65, 3.63, 44.06], [-1.23, 1.23, 43.22], [-3.91, 6.01, 42.34], [-0.24, 0.26, 41.75], [-4.86, 6.96, 40.86], [-3.19, 7.38, 39.96], [2.56, 3.72, 39.41], [-1.21, 1.21, 38.51], [-3.92, 6.02, 37.61], [-0.27, 0.27, 37.07], [-4.86, 6.96, 36.17], [-3.19, 7.38, 35.27], [2.56, 3.72, 34.72], [-1.21, 1.21, 33.82], [-3.9, 6.01, 32.98], [-0.26, 0.26, 32.38], [-4.91, 6.96, 31.6], [-3.1, 7.26, 30.7], [2.75, 3.55, 30.01], [-1.17, 1.18, 29.27], [-4.02, 5.99, 28.39], [-1.12, 5.31, 46.45], [-1.79, 3.88, 45.5], [0.11, 4.09, 44.73], [-2.57, 4.68, 44.06], [-2.28, 6.46, 43.22], [-0.77, 2.87, 42.34], [-1.29, 5.48, 41.75], [-1.73, 3.82, 40.86], [-0.05, 4.25, 39.96], [-2.67, 4.77, 39.41], [-2.25, 6.44, 38.51], [-0.79, 2.88, 37.61], [-1.31, 5.5, 37.07], [-1.73, 3.82, 36.17], [-0.05, 4.25, 35.27], [-2.67, 4.77, 34.72], [-2.25, 6.44, 33.82], [-0.82, 2.91, 32.89], [-1.32, 5.52, 32.23], [-1.74, 3.86, 31.41], [0.04, 4.15, 30.56], [-2.47, 4.59, 29.73], [-2.19, 6.38, 28.64], [-0.46, 2.58, 28.2]], "relaxed_positions_A": [[-2.09, 6.27, 7.38], [-2.1, 4.18, 7.31], [-4.19, 6.27, 7.31], [-4.18, 6.27, 9.4], [-2.1, 4.18, 9.4], [-2.09, 6.27, 9.43], [-4.18, 4.18, 9.44], [-2.09, 6.27, 11.52], [-2.09, 4.18, 11.52], [-4.18, 6.27, 11.52], [-4.18, 6.27, 13.62], [-2.09, 4.18, 13.62], [-2.09, 6.27, 13.62], [-4.18, 4.18, 13.62], [-2.09, 6.27, 15.71], [-2.09, 4.18, 15.71], [-4.18, 6.27, 15.71], [-4.18, 6.27, 17.8], [-2.09, 4.18, 17.8], [-2.09, 6.27, 17.8], [-4.18, 4.18, 17.8], [-2.09, 6.27, 19.89], [-2.09, 4.18, 19.89], [-4.18, 6.27, 19.89], [-4.18, 6.27, 21.98], [-2.09, 4.19, 22.0], [-2.1, 6.29, 21.98], [-4.18, 4.18, 22.01], [-2.12, 6.3, 24.06], [-2.13, 4.3, 24.11], [-4.1, 6.28, 24.26], [-4.3, 6.28, 26.46], [-2.05, 4.07, 26.18], [-1.95, 6.13, 26.73], [-4.16, 4.16, 26.28], [2.09, 2.09, 7.38], [-6.28, 4.18, 7.31], [-0.0, 2.09, 7.31], [-0.0, 2.09, 9.4], [-6.28, 4.18, 9.4], [2.09, 2.09, 9.43], [4.18, 4.18, 9.44], [2.09, 2.09, 11.52], [-6.28, 4.18, 11.52], [-0.0, 2.09, 11.52], [0.0, 2.09, 13.62], [-6.27, 4.18, 13.62], [2.09, 2.09, 13.62], [0.0, 0.0, 13.62], [2.09, 2.09, 15.71], [-6.27, 4.18, 15.71], [0.0, 2.09, 15.71], [0.0, 2.09, 17.8], [-6.27, 4.18, 17.8], [2.09, 2.09, 17.8], [0.0, 0.0, 17.8], [2.09, 2.09, 19.89], [-6.27, 4.18, 19.89], [0.0, 2.09, 19.89], [0.01, 2.09, 21.99], [-6.27, 4.18, 21.98], [-6.25, 6.25, 22.0], [-8.36, 4.18, 21.98], [-6.27, 6.27, 24.14], [-6.28, 4.1, 24.26], [0.03, 2.05, 24.02], [-0.04, 2.13, 26.25], [-6.28, 4.3, 26.46], [2.03, 2.15, 26.19], [-4.14, 8.32, 26.5], [-2.09, 2.09, 7.38], [2.08, 4.18, 7.31], [-0.0, 6.27, 7.31], [-0.0, 6.27, 9.4], [2.09, 4.18, 9.4], [-2.09, 2.09, 9.43], [-0.0, 4.18, 9.44], [-2.09, 2.09, 11.52], [2.09, 4.18, 11.52], [-0.0, 6.27, 11.52], [-4.18, 2.09, 13.62], [2.09, 4.18, 13.62], [-2.09, 2.09, 13.62], [0.0, 4.18, 13.62], [-2.09, 2.09, 15.71], [2.09, 4.18, 15.71], [-4.18, 2.09, 15.71], [-4.18, 2.09, 17.8], [2.09, 4.18, 17.8], [-2.09, 2.09, 17.8], [0.0, 4.18, 17.8], [-2.09, 2.09, 19.89], [2.09, 4.18, 19.89], [-4.18, 2.09, 19.89], [-4.19, 2.09, 22.0], [2.09, 4.17, 21.99], [-2.1, 2.1, 21.98], [-0.0, 4.18, 21.99], [-2.04, 2.04, 24.03], [2.13, 4.15, 24.02], [-0.12, 6.31, 24.11], [-4.08, 2.05, 26.18], [2.05, 4.22, 26.24], [-2.09, 2.09, 25.99], [-0.04, 4.22, 26.0], [2.02, 2.16, 46.46], [-7.01, 4.91, 45.51], [-5.11, 5.12, 44.74], [0.57, 1.52, 44.07], [0.87, 3.31, 43.23], [-5.99, 3.9, 42.35], [1.86, 2.33, 41.76], [-6.95, 4.85, 40.87], [-5.27, 5.28, 39.97], [0.48, 1.61, 39.42], [0.89, 3.28, 38.52], [-6.01, 3.91, 37.62], [1.83, 2.34, 37.08], [-6.95, 4.85, 36.18], [-5.27, 5.28, 35.28], [0.48, 1.61, 34.73], [0.89, 3.28, 33.83], [-6.0, 3.91, 33.01], [1.82, 2.35, 32.41], [-6.95, 4.87, 31.58], [-5.14, 5.15, 30.81], [0.64, 1.44, 30.02], [0.94, 3.25, 29.25], [-5.99, 4.02, 28.41], [-3.2, 3.2, 46.46], [0.31, 5.95, 45.51], [-1.97, 1.98, 44.74], [-4.66, 2.57, 44.07], [-4.36, 4.35, 43.23], [1.33, 4.95, 42.35], [-3.37, 3.38, 41.76], [0.37, 5.9, 40.87], [-2.14, 2.14, 39.97], [-4.75, 2.66, 39.42], [-4.34, 4.33, 38.52], [1.31, 4.96, 37.62], [-3.4, 3.39, 37.08], [0.37, 5.9, 36.18], [-2.14, 2.14, 35.28], [-4.75, 2.66, 34.73], [-4.34, 4.33, 33.83], [1.29, 5.0, 32.93], [-3.43, 3.43, 32.23], [0.33, 5.92, 31.41], [-2.04, 2.04, 30.61], [-4.58, 2.47, 29.77], [-4.42, 4.41, 29.36], [1.61, 4.66, 28.22], [-0.07, 0.07, 46.46], [-4.92, 7.0, 45.51], [-3.02, 7.21, 44.74], [2.66, 3.62, 44.07], [-1.22, 1.21, 43.23], [-3.9, 5.99, 42.35], [-0.24, 0.24, 41.76], [-4.86, 6.94, 40.87], [-3.18, 7.37, 39.97], [2.57, 3.7, 39.42], [-1.2, 1.19, 38.52], [-3.92, 6.0, 37.62], [-0.26, 0.25, 37.08], [-4.86, 6.94, 36.18], [-3.18, 7.37, 35.28], [2.57, 3.7, 34.73], [-1.2, 1.19, 33.83], [-3.92, 6.0, 33.02], [-0.25, 0.27, 32.4], [-4.68, 6.96, 31.48], [-3.07, 7.28, 30.75], [2.73, 3.54, 30.03], [-1.17, 1.17, 29.3], [-4.02, 5.99, 28.41], [-1.11, 5.29, 46.46], [-1.78, 3.86, 45.51], [0.12, 4.07, 44.74], [-2.57, 4.66, 44.07], [-2.27, 6.44, 43.23], [-0.76, 2.86, 42.35], [-1.28, 5.47, 41.76], [-1.72, 3.81, 40.87], [-0.05, 4.23, 39.97], [-2.66, 4.75, 39.42], [-2.25, 6.42, 38.52], [-0.78, 2.86, 37.62], [-1.3, 5.48, 37.08], [-1.72, 3.81, 36.18], [-0.05, 4.23, 35.28], [-2.66, 4.75, 34.73], [-2.25, 6.42, 33.83], [-0.82, 2.89, 32.93], [-1.33, 5.51, 32.25], [-1.75, 3.85, 31.41], [0.05, 4.13, 30.59], [-2.48, 4.58, 29.77], [-2.18, 6.36, 28.63], [-0.48, 2.57, 28.22]], "largest_force_eV_per_A": 0.072}, "run_times": ["structure search with the learned potential PET-MAD and D3 (201 atoms): 446 s on 16 vCPUs (AMD EPYC).", "r²SCAN+rVV10 potentials and edges of a bulk crystal in our DFT code, 2 runs (6 to 7 atoms): 4 to 17 s each on 16 vCPUs (AMD EPYC, Intel Xeon).", "HSE06 band edges of a bulk crystal in our DFT code, 2 runs (6 to 7 atoms): 4 to 6 s each on 16 vCPUs (AMD EPYC, Intel Xeon).", "r²SCAN+rVV10 relaxation of a slab in our DFT code, 5 runs (96 to 201 atoms): 46 to 3,380 s each on 16 vCPUs (AMD EPYC, Intel Xeon).", "r²SCAN+rVV10 single point of a slab in our DFT code, 5 runs (96 to 201 atoms): 51 to 539 s each on 16 vCPUs (AMD EPYC, Intel Xeon)."]}